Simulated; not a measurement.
{"formula": "Ra3In2O5F2", "space_group": "I4/mmm", "property": "band gap", "method": {"name": "HSE06, without phonons or spin–orbit coupling, but for the values that name the coupling", "program": "dft", "known_error": "In our tests on 31 oxides and halides of Zn, Cd, Ga, In, Ge, Sn or Sb, HSE06's gap was nearly always narrower than the measured one, by 0.55 eV on average."}, "notes": ["The change that spin–orbit coupling makes to the gap is from HSE06 made self-consistent with it.", "Coordinates of k are in the reciprocal axes of the conventional cell.", "The remaining notes are on the crystal's structure and ground state.", "Nearly all the compounds of Ra from which the hull is built are copies of like elements' compounds, so a missing competing phase is likelier than usual."], "values": {"band_gap_eV": 2.85, "gap_type": "indirect", "valence_top_at": "zone-boundary point k = (0.5, 0.5, 0)", "conduction_bottom_at": "Γ", "least_direct_gap_eV": 3.75, "least_direct_gap_at": "Γ", "band_gap_with_spin_orbit_eV": 2.85, "least_direct_gap_with_spin_orbit_eV": 3.63}, "structure": {"cell": {"a": 4.236, "c": 23.397}, "sites": [["Ra", "2a", 0, 0, 0], ["Ra", "4e", 0, 0, 0.1764], ["In", "4e", 0, 0, 0.4104], ["O", "2b", 0, 0, 0.5], ["O", "8g", 0, 0.5, 0.1018], ["F", "4e", 0, 0, 0.2992]], "relaxed_in": "r²SCAN", "starting_structure": "a guess, made by putting other elements into another crystal's structure, with its cell estimated from like compounds, by learned potentials and a fit to DFT's volumes"}, "ground_state": {"method": "r²SCAN", "program": "dft", "energy_above_hull_meV_per_atom": 0, "band_gap_eV": 2.09, "band_gap_with_spin_orbit_eV": 2.1, "magnetic_order": "none"}, "run_times": {"this_property": ["HSE06 single point with band energies, 2 runs (12 atoms): 10 s (25 k-points, bands at 1 k-point) and 13 s (49 k-points, bands at 3 k-points) on 16 vCPUs (AMD EPYC).", "HSE06+SOC single point with band energies (12 atoms, 25 k-points, bands at 1 k-point): 4.7 min on 32 vCPUs (Intel Xeon).", "Together these used 2.6 vCPU-hours."]}}